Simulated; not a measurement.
{"formula": "Sc6NiP2", "space_group": "P-62m", "property": "a calculation that gave no result", "of": {"calculation": "magnetocrystalline anisotropy", "settings": {"functional": "r2SCAN", "self-consistent": false}}, "method": {"name": "magnetocrystalline anisotropy, for the crystal as relaxed in r²SCAN", "program": "dft"}, "notes": ["The remaining notes are on the crystal's structure and ground state.", "r²SCAN can give a metal moments that are too large, or that the real one lacks, and can choose the wrong order."], "structure": {"cell": {"a": 7.233, "c": 3.749}, "sites": [["Sc", "3f", 0.4125, 0, 0], ["Sc", "3g", 0.7502, 0, 0.5], ["Ni", "1a", 0, 0, 0], ["P", "2d", "1/3", "2/3", 0.5]], "relaxed_in": "r²SCAN", "starting_structure": "a guess, made by putting other elements into a structure that a learned potential had relaxed, and scaling its cell"}, "ground_state": {"method": "r²SCAN", "program": "dft", "energy_above_hull_meV_per_atom": 38, "magnetic_order": "ferromagnetic"}, "notes_on_the_results": {"notes": ["The anisotropy is not settled, since the spins' response to spin–orbit coupling could not be solved."]}, "run_times": {"this_calculation": ["r²SCAN single point with force-theorem magnetic anisotropy, stopped by an error (9 atoms, 250 k-points, spin-polarised): 25 s on 16 vCPUs (AMD EPYC)."]}}